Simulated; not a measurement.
{"formula": "Sr2HgO2At2", "space_group": "C2/m", "property": "Bader charges", "method": {"name": "r²SCAN+rVV10, with Bader's analysis of the density", "program": "our DFT code", "known_error": "In our tests on over 100 crystals, our DFT code's and VASP's mean charges of an element differed by 0.01 e in the median, and by about 0.3 e at most, in perchlorates, where our DFT code's match a calculation with all the electrons."}, "notes": ["A Bader charge is not an oxidation state: in a salt it's usually smaller, and in an alloy it also counts how the atoms share the space.", "Our own script averages the atoms' charges, and gives any maximum of the density on a bond between two like atoms of a non-metal or metalloid to those atoms.", "The values leave out spin–orbit coupling.", "The remaining notes are on the crystal's structure and ground state.", "Nearly all the compounds of At from which the hull is built are copies of like elements' compounds, so a missing competing phase is likelier than usual.", "Spin–orbit coupling, left out unless a result names it, is strong in At. In our r²SCAN tests it raised four astatides' formation energies by 0.2 eV per At atom, lowered KAtF₄'s by as much, and narrowed the astatides' gaps by up to 0.9 eV.", "The gap in r²SCAN+rVV10 is typically 20 to 30% too narrow, by our tests.", "With spin–orbit coupling a gap in r²SCAN+rVV10 is usually too narrow, so it needn't be nearer the real one than the gap without."], "values": {"mean_charges_e": {"Sr": 1.58, "Hg": 0.74, "O": -1.25, "At": -0.7}, "mean_basin_volumes_Å3": {"Sr": 19.2, "Hg": 23.6, "O": 15.9, "At": 47.6}}, "structure": {"cell": {"a": 12.215, "b": 4.249, "c": 8.741, "beta": 123.48}, "sites": [["Sr", "4i", 0.2023, 0, 0.7942], ["Hg", "2a", 0, 0, 0], ["O", "4i", 0.1871, 0, 0.0644], ["At", "4i", 0.4221, 0, 0.6396]], "relaxed_in": "r²SCAN+rVV10", "starting_structure": "a guess, made by putting other elements into another crystal's structure, with its cell estimated from like compounds, by learned potentials and a fit to DFT's volumes"}, "ground_state": {"method": "r²SCAN+rVV10", "program": "our DFT code", "energy_above_hull_meV_per_atom": 0, "magnetic_order": "none"}, "run_times": {"this_property": ["Our DFT code, r²SCAN+rVV10 single point with Bader charges (7 atoms, 200 k-points): 31 s on 4 vCPUs (Intel Xeon)."]}}